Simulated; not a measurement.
{"formula": "Ba2LuAg5S6", "space_group": "C2/m", "property": "band gap", "method": {"name": "HSE06, without phonons or spin–orbit coupling, but for the values that name the coupling", "program": "dft", "known_error": "In our tests on 80 compounds of Cu or Ag, HSE06 missed the measured gap by 0.35 eV on average, and was usually too narrow."}, "notes": ["Coordinates of k are in the reciprocal axes of the conventional cell."], "structure": {"cell": {"a": 13.903, "b": 4.15, "c": 11.226, "beta": 95.41}, "sites": [["Ag", "2a", 0, 0, 0], ["Ag", "4i", 0.0184, 0, 0.2506], ["Ag", "4i", 0.3561, 0, 0.0454], ["Ba", "4i", 0.2551, 0, 0.7015], ["Lu", "2d", 0, 0.5, 0.5], ["S", "4i", 0.1224, 0, 0.454], ["S", "4i", 0.1591, 0, 0.1008], ["S", "4i", 0.4123, 0, 0.2721]], "relaxed_in": "r²SCAN", "starting_structure": "a guess, made by putting other elements into another crystal's structure, and relaxing or resizing it with learned potentials"}, "values": {"band_gap_eV": 2.3, "gap_type": "indirect", "valence_top_at": "Γ", "conduction_bottom_at": "zone-boundary point k = (1, 0, −0.5)", "least_direct_gap_eV": 2.39, "least_direct_gap_at": "Γ", "band_gap_with_spin_orbit_eV": 2.29}, "ground_state": {"method": "r²SCAN", "program": "dft", "energy_above_hull_meV_per_atom": 0, "band_gap_eV": 1.69, "magnetic_order": "none"}, "notes_on_the_results": {"notes": ["The gap with spin–orbit coupling is HSE06's, less the 0.01 eV that the coupling takes from the gap in r²SCAN on this structure."]}, "run_times": {"this_property": ["HSE06 single point with band energies (14 atoms, 36 k-points, bands at 3 k-points): 48 s on 16 vCPUs (Intel Xeon).", "r²SCAN+SOC single point with band energies (14 atoms, 36 k-points, with a search for the band edges over many further k-points): 16 s on 16 vCPUs (Intel Xeon).", "Together these used 17 vCPU-minutes.", "Of these, the runs added for a study of the band edges with spin–orbit coupling (methods run: r²SCAN+SOC) used 4.3 vCPU-minutes.", "A calculation may also rest on runs that weren't added for it."]}}